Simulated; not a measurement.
{"formula": "Zn(AsF6)F", "space_group": "Imma", "property": "infrared spectrum", "method": {"name": "r²SCAN, from the harmonic vibrations at Γ and the Born charges", "program": "dft", "known_error": "In our tests of r²SCAN on 200 measured infrared and Raman lines of 41 crystals, half of the frequencies were within 1.6% and nine in ten within 7%, soft ones worst, but no intensity was compared with a measurement."}, "notes": ["By symmetry, the optical modes are 6Ag + 4B1g + 5B2g + 6B3g, seen in Raman spectra alone; 9B1u + 8B2u + 7B3u, seen in infrared spectra alone; and 6Au, seen in neither.", "Only a few kinds of bond are examined in naming a mode's motion, so it may also stretch others.", "The lines are at their harmonic, transverse frequencies. Stability away from Γ wasn't calculated. Intensities are areas, averaged over directions and for a mole of the formula as it's written. A relative one has the largest as 100, and is null where symmetry forbids the line. Brackets give the direction of the field that is absorbed. Only the main shares of the kinetic energy are given.", "The remaining notes are on the crystal's structure and ground state.", "The gap of a halide in r²SCAN is typically 25 to 35% too narrow, by our tests."], "caution": "Some of these results are doubtful; see the notes after them.", "structure": {"cell": {"a": 7.064, "b": 10.792, "c": 6.656}, "sites": [["Zn", "4c", 0.25, 0.25, 0.25], ["As", "4a", 0, 0, 0], ["F", "4e", 0, 0.25, 0.3457], ["F", "8h", 0, 0.0249, 0.7475], ["F", "16j", 0.1768, 0.1141, 0.0288]], "relaxed_in": "r²SCAN", "starting_structure": "a guess, made by putting other elements into another crystal's structure, and relaxing or resizing it with learned potentials"}, "values": {"infrared_active_lines": 24, "strongest_line_cm-1": 622, "its_intensity_km_per_mol": 411, "total_intensity_km_per_mol": 1906, "highest_polar_longitudinal_frequency_cm-1": 795, "lines": [{"frequency_cm-1": 52, "symmetry": "B2u (∥ b)", "relative_intensity": 1, "raman_active": false, "kinetic_energy": "F 51%, As 34%"}, {"frequency_cm-1": 56, "symmetry": "B1g", "relative_intensity": null, "raman_active": true, "kinetic_energy": "F 100%"}, {"frequency_cm-1": 62, "symmetry": "B1u (∥ c)", "relative_intensity": 0, "raman_active": false, "kinetic_energy": "F 51%, As 34%, Zn 16%"}, {"frequency_cm-1": 66, "symmetry": "B2g", "relative_intensity": null, "raman_active": true, "kinetic_energy": "F 100%"}, {"frequency_cm-1": 68, "symmetry": "Au", "relative_intensity": null, "raman_active": false, "kinetic_energy": "F 42%, As 39%, Zn 19%"}, {"frequency_cm-1": 90, "symmetry": "B3u (∥ a)", "relative_intensity": 0, "raman_active": false, "kinetic_energy": "Zn 73%, F 18%"}, {"frequency_cm-1": 101, "symmetry": "B3g", "relative_intensity": null, "raman_active": true, "kinetic_energy": "F 100%"}, {"frequency_cm-1": 103, "symmetry": "Ag", "relative_intensity": null, "raman_active": true, "kinetic_energy": "F 100%"}, {"frequency_cm-1": 109, "symmetry": "Au", "relative_intensity": null, "raman_active": false, "kinetic_energy": "Zn 76%, F 21%"}, {"frequency_cm-1": 117, "symmetry": "B3u (∥ a)", "relative_intensity": 14, "raman_active": false, "kinetic_energy": "Zn 75%, F 22%"}, {"frequency_cm-1": 131, "symmetry": "B2u (∥ b)", "relative_intensity": 54, "raman_active": false, "kinetic_energy": "F 51%, Zn 47%"}, {"frequency_cm-1": 139, "symmetry": "B1g", "relative_intensity": null, "raman_active": true, "kinetic_energy": "F 100%"}, {"frequency_cm-1": 143, "symmetry": "B2g", "relative_intensity": null, "raman_active": true, "kinetic_energy": "F 100%"}, {"frequency_cm-1": 148, "symmetry": "B1u (∥ c)", "relative_intensity": 16, "raman_active": false, "kinetic_energy": "Zn 50%, F 46%"}, {"frequency_cm-1": 153, "symmetry": "B3g", "relative_intensity": null, "raman_active": true, "kinetic_energy": "F 100%"}, {"frequency_cm-1": 167, "symmetry": "B1u (∥ c)", "relative_intensity": 5, "raman_active": false, "kinetic_energy": "F 50%, Zn 34%, As 16%"}, {"frequency_cm-1": 184, "symmetry": "B2u (∥ b)", "relative_intensity": 0, "raman_active": false, "kinetic_energy": "F 74%, As 18%"}, {"frequency_cm-1": 211, "symmetry": "Au", "relative_intensity": null, "raman_active": false, "kinetic_energy": "F 100%"}, {"frequency_cm-1": 226, "symmetry": "B3u (∥ a)", "relative_intensity": 0, "raman_active": false, "kinetic_energy": "F 100%"}, {"frequency_cm-1": 243, "symmetry": "B2u (∥ b)", "relative_intensity": 7, "raman_active": false, "kinetic_energy": "F 96%"}, {"frequency_cm-1": 247, "symmetry": "Ag", "relative_intensity": null, "raman_active": true, "kinetic_energy": "F 100%"}, {"frequency_cm-1": 248, "symmetry": "B1u (∥ c)", "relative_intensity": 0, "raman_active": false, "kinetic_energy": "F 91%"}, {"frequency_cm-1": 270, "symmetry": "B3u (∥ a)", "relative_intensity": 7, "raman_active": false, "kinetic_energy": "F 94%"}, {"frequency_cm-1": 279, "symmetry": "Au", "relative_intensity": null, "raman_active": false, "kinetic_energy": "F 98%"}, {"frequency_cm-1": 329, "symmetry": "B3g", "relative_intensity": null, "raman_active": true, "kinetic_energy": "F 100%"}, {"frequency_cm-1": 342, "symmetry": "Ag", "relative_intensity": null, "raman_active": true, "kinetic_energy": "F 100%"}, {"frequency_cm-1": 364, "symmetry": "B1g", "relative_intensity": null, "raman_active": true, "kinetic_energy": "F 100%"}, {"frequency_cm-1": 371, "symmetry": "B2g", "relative_intensity": null, "raman_active": true, "kinetic_energy": "F 100%"}, {"frequency_cm-1": 377, "symmetry": "B3g", "relative_intensity": null, "raman_active": true, "kinetic_energy": "F 100%"}, {"frequency_cm-1": 377, "symmetry": "B2u (∥ b)", "relative_intensity": 16, "raman_active": false, "kinetic_energy": "F 62%, As 35%"}, {"frequency_cm-1": 378, "symmetry": "B1u (∥ c)", "relative_intensity": 20, "raman_active": false, "kinetic_energy": "F 72%, As 28%"}, {"frequency_cm-1": 386, "symmetry": "Ag", "relative_intensity": null, "raman_active": true, "kinetic_energy": "F 100%"}, {"frequency_cm-1": 390, "symmetry": "B1u (∥ c)", "relative_intensity": 14, "raman_active": false, "kinetic_energy": "F 66%, As 27%"}, {"frequency_cm-1": 395, "symmetry": "B2u (∥ b)", "relative_intensity": 0, "raman_active": false, "kinetic_energy": "F 77%, As 23%"}, {"frequency_cm-1": 398, "symmetry": "B3u (∥ a)", "relative_intensity": 19, "raman_active": false, "kinetic_energy": "F 63%, As 32%"}, {"frequency_cm-1": 399, "symmetry": "B1u (∥ c)", "relative_intensity": 2, "raman_active": false, "kinetic_energy": "Zn 64%, F 33%"}, {"frequency_cm-1": 411, "symmetry": "Au", "relative_intensity": null, "raman_active": false, "kinetic_energy": "F 67%, As 29%"}, {"frequency_cm-1": 460, "symmetry": "B2g", "relative_intensity": null, "raman_active": true, "kinetic_energy": "F 100%"}, {"frequency_cm-1": 510, "symmetry": "B1g", "relative_intensity": null, "raman_active": true, "kinetic_energy": "F 100%", "motion": "stretches As–F"}, {"frequency_cm-1": 578, "symmetry": "B3g", "relative_intensity": null, "raman_active": true, "kinetic_energy": "F 100%", "motion": "stretches As–F"}, {"frequency_cm-1": 589, "symmetry": "Ag", "relative_intensity": null, "raman_active": true, "kinetic_energy": "F 100%", "motion": "stretches As–F"}, {"frequency_cm-1": 594, "symmetry": "B3u (∥ a)", "relative_intensity": 83, "raman_active": false, "kinetic_energy": "F 78%, Zn 19%"}, {"frequency_cm-1": 610, "symmetry": "B2g", "relative_intensity": null, "raman_active": true, "kinetic_energy": "F 100%"}, {"frequency_cm-1": 622, "symmetry": "B2u (∥ b)", "relative_intensity": 100, "raman_active": false, "kinetic_energy": "F 72%, As 27%", "motion": "stretches As–F"}, {"frequency_cm-1": 623, "symmetry": "Au", "relative_intensity": null, "raman_active": false, "kinetic_energy": "F 72%, As 28%", "motion": "stretches As–F"}, {"frequency_cm-1": 628, "symmetry": "B3u (∥ a)", "relative_intensity": 43, "raman_active": false, "kinetic_energy": "F 75%, As 23%", "motion": "stretches As–F"}, {"frequency_cm-1": 631, "symmetry": "B1u (∥ c)", "relative_intensity": 11, "raman_active": false, "kinetic_energy": "F 72%, As 27%", "motion": "stretches As–F"}, {"frequency_cm-1": 684, "symmetry": "Ag", "relative_intensity": null, "raman_active": true, "kinetic_energy": "F 100%", "motion": "stretches As–F"}, {"frequency_cm-1": 685, "symmetry": "B3g", "relative_intensity": null, "raman_active": true, "kinetic_energy": "F 100%", "motion": "stretches As–F"}, {"frequency_cm-1": 762, "symmetry": "B1u (∥ c)", "relative_intensity": 51, "raman_active": false, "kinetic_energy": "F 70%, As 30%", "motion": "stretches As–F"}, {"frequency_cm-1": 770, "symmetry": "B2u (∥ b)", "relative_intensity": 0, "raman_active": false, "kinetic_energy": "F 68%, As 32%", "motion": "stretches As–F"}]}, "ground_state": {"method": "r²SCAN", "program": "dft", "energy_above_hull_meV_per_atom": 1, "magnetic_order": "none"}, "notes_on_the_results": {"notes": ["The second strongest line, at 594 cm⁻¹, is 83% as strong as the strongest, so a small error could make them change places.", "The Born charges, as means over directions and each element's atoms, are 2.29 for Zn, 3.92 for As and −0.89 for F. A line's dipole needn't follow from the mean Born charges, since their principal values run from −1.66 to −0.52 for F."]}, "run_times": {"this_property": ["r²SCAN DFPT Γ-point phonons, permittivity and Born charges with their ground state (18 atoms, 48 k-points, further k-points of its own for the field's response): 41 s on 16 vCPUs (AMD EPYC)."]}}